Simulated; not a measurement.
{"material": "amorphous Si₃₇Al₃₆Sc₂₇ oxynitride with 25% N", "family": "silicate, aluminate and oxynitride glasses", "design": {"Al": 36, "Mg": 0, "Sr": 0, "La": 0, "Y": 0, "Sc": 27, "Ta": 0, "Ti": 0, "nitrogen": 25}, "nominal_atomic_percent": {"Si": 14.81, "Al": 14.41, "Sc": 10.81, "O": 44.97, "N": 14.99}, "method": "One small cell of this glass, which a learned potential quenched from the melt. r²SCAN in the DFT code relaxed the atoms without spin, in a cell whose volume the potential had set, and HSE06 was run on the result. A gap lies between a cell's highest filled and lowest empty levels at Γ, so tail and defect states count. The formation energy is from the elements' crystals and O₂ and N₂ molecules, with no correction. The quench is many orders of magnitude faster than any real melt's, and the glass has no hydrogen or pores, so a deposited film may be denser or lighter. This composition may crystallise, unmix or lose nitrogen when it is really melted.", "check_against_measurements": "None of these values has been checked against measurements.", "atoms_in_the_cell": {"Al": 12, "N": 12, "O": 36, "Sc": 8, "Si": 12}, "shows_crystalline_order": false, "formation_energy_ev_per_atom": -2.661, "r2scan_gap_ev": 3.503, "hse06_gap_ev": 4.553, "relaxation": {"converged": true, "steps": 7, "energy_change_ev": -0.12, "largest_force_left_ev_per_angstrom": 0.05}, "structure_from_the_learned_potential": {"cubic_cell_side_angstrom": 9.882, "positions_angstrom": {"Al": [[7.917, 5.577, 4.803], [0.189, 7.374, 9.874], [0.654, 9.44, 3.863], [1.819, 2.963, 8.425], [9.662, 3.524, 3.311], [3.876, 5.187, 8.537], [2.751, 6.889, 3.741], [9.105, 2.289, 8.179], [9.8, 1.573, 1.071], [3.96, 2.163, 6.76], [4.69, 2.597, 1.818], [6.201, 7.855, 4.698]], "N": [[6.829, 8.697, 6.205], [8.256, 0.77, 7.532], [0.295, 3.457, 1.524], [1.762, 5.798, 1.969], [9.465, 5.264, 3.782], [9.193, 7.153, 1.627], [4.169, 6.052, 0.306], [5.473, 3.54, 0.474], [9.682, 5.831, 9.019], [6.978, 5.846, 0.998], [0.666, 1.754, 9.255], [8.384, 5.874, 6.556]], "O": [[7.145, 1.314, 5.142], [3.972, 0.997, 1.99], [8.284, 0.836, 0.408], [0.747, 0.683, 2.452], [7.074, 8.637, 8.864], [5.656, 4.849, 8.097], [1.032, 2.869, 4.347], [7.045, 3.976, 4.808], [4.922, 8.905, 4.05], [7.79, 3.377, 8.835], [3.173, 3.896, 7.361], [3.626, 2.805, 5.113], [2.318, 4.205, 9.618], [8.29, 2.471, 3.056], [9.738, 8.89, 9.11], [0.334, 3.711, 7.333], [5.619, 2.585, 3.316], [3.021, 3.343, 2.092], [9.267, 9.621, 5.026], [2.631, 1.546, 7.713], [1.064, 7.658, 3.662], [4.305, 0.323, 6.281], [3.636, 6.62, 7.574], [4.253, 9.511, 9.315], [3.465, 7.722, 2.319], [1.814, 8.61, 7.326], [5.03, 5.149, 2.703], [5.873, 6.251, 5.459], [1.931, 7.786, 0.165], [3.117, 7.779, 5.341], [6.58, 8.485, 1.748], [7.381, 7.005, 3.629], [3.038, 5.391, 4.563], [2.354, 0.063, 4.433], [5.467, 2.187, 7.85], [1.267, 6.037, 6.585]], "Sc": [[2.003, 9.818, 8.836], [5.661, 9.83, 7.885], [2.452, 1.8, 3.366], [1.982, 4.12, 5.613], [8.606, 4.746, 0.444], [4.939, 4.527, 4.517], [4.753, 9.15, 1.402], [6.759, 6.764, 7.337]], "Si": [[0.286, 6.425, 2.807], [2.887, 6.816, 1.054], [8.336, 9.694, 9.002], [5.415, 5.209, 1.13], [6.115, 3.416, 8.775], [1.832, 4.171, 1.306], [7.488, 7.179, 1.936], [9.75, 5.449, 7.4], [7.959, 0.098, 5.94], [3.735, 9.325, 5.061], [7.048, 2.493, 4.062], [2.41, 7.251, 6.8]]}}, "structure_relaxed_by_dft": {"cubic_cell_side_angstrom": 9.882, "positions_angstrom": {"Al": [[7.898, 5.58, 4.79], [0.193, 7.384, 9.872], [0.665, 9.444, 3.874], [1.819, 2.954, 8.446], [9.668, 3.53, 3.304], [3.865, 5.174, 8.53], [2.738, 6.866, 3.723], [9.095, 2.306, 8.174], [9.767, 1.58, 1.08], [3.948, 2.14, 6.79], [4.69, 2.599, 1.814], [6.21, 7.859, 4.692]], "N": [[6.875, 8.678, 6.183], [8.248, 0.78, 7.539], [0.279, 3.465, 1.522], [1.761, 5.795, 1.982], [9.445, 5.263, 3.779], [9.186, 7.151, 1.608], [4.155, 6.036, 0.304], [5.462, 3.549, 0.469], [9.681, 5.851, 9.004], [6.972, 5.856, 1.019], [0.639, 1.767, 9.259], [8.4, 5.851, 6.533]], "O": [[7.123, 1.314, 5.16], [3.984, 1.002, 2.006], [8.257, 0.823, 0.415], [0.762, 0.679, 2.45], [7.088, 8.633, 8.835], [5.655, 4.86, 8.084], [1.06, 2.879, 4.328], [7.037, 3.974, 4.807], [4.921, 8.901, 4.064], [7.784, 3.397, 8.842], [3.166, 3.874, 7.393], [3.634, 2.795, 5.142], [2.305, 4.2, 9.635], [8.313, 2.448, 3.083], [9.748, 8.912, 9.133], [0.324, 3.712, 7.331], [5.626, 2.604, 3.312], [3.015, 3.332, 2.103], [9.272, 9.662, 5.013], [2.628, 1.527, 7.75], [1.049, 7.653, 3.658], [4.311, 0.306, 6.298], [3.618, 6.627, 7.593], [4.297, 9.521, 9.338], [3.466, 7.713, 2.308], [1.776, 8.608, 7.286], [5.028, 5.169, 2.701], [5.896, 6.246, 5.441], [1.94, 7.783, 0.153], [3.113, 7.754, 5.339], [6.582, 8.52, 1.738], [7.383, 7.017, 3.615], [3.051, 5.368, 4.546], [2.373, 0.068, 4.434], [5.473, 2.188, 7.858], [1.282, 6.012, 6.589]], "Sc": [[1.955, 9.808, 8.81], [5.672, 9.855, 7.911], [2.44, 1.79, 3.345], [2.006, 4.106, 5.609], [8.615, 4.771, 0.445], [4.963, 4.519, 4.494], [4.763, 9.156, 1.414], [6.826, 6.791, 7.311]], "Si": [[0.268, 6.419, 2.793], [2.879, 6.807, 1.05], [8.334, 9.696, 9.004], [5.416, 5.21, 1.126], [6.11, 3.436, 8.769], [1.822, 4.163, 1.319], [7.478, 7.201, 1.93], [9.756, 5.432, 7.39], [7.966, 0.105, 5.944], [3.733, 9.306, 5.079], [7.053, 2.496, 4.07], [2.398, 7.242, 6.804]]}}, "run_times": ["a learned potential's quench at 7 K/ps in LAMMPS, 4 melts to a run, 4 runs (397 to 402 atoms): 4,383 to 4,477 s each on 4 vCPUs (AMD EPYC).", "a learned potential's quench of 6 small cells in LAMMPS (80 atoms): 299 s on 4 vCPUs (AMD EPYC).", "r²SCAN relaxation, 6 runs (80 atoms): 32 to 200 s each on 16 vCPUs (AMD EPYC).", "r²SCAN single point, 6 runs (80 atoms): 7 to 13 s each on 16 vCPUs (AMD EPYC).", "HSE06 single point, 6 runs (80 atoms): 13 to 39 s each on 16 vCPUs (AMD EPYC)."]}